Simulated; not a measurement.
{"subject": "Diffusion of C along the coincidence interface of Cu(111) with two sheets of graphene", "series": ["Solutes and the host's own atoms diffusing along the coincidence interface of Cu(111) with two sheets of graphene, in which the moving element changes", "Diffusion of C along interfaces of Cu (fcc), in which the liner or cap changes"], "method": "Plane-wave PAW r²SCAN+rVV10, at a cutoff of 450 eV, with no spin–orbit coupling, zero-point energy, tunnelling or entropy. The periodic cell has 136 sites and one defect, 8.7 Å from its images. Its size is fixed, as are the atoms at its second interface, 15.5 Å away through the Cu and 6.6 Å on the other side. The sheets were kept from sliding as a whole. The perfect crystal's cell has 108 sites, and meshes that are about as dense. A learned potential proposed the defect's forms and the hops between them, some of several atoms at once, from 4.5 Å into the Cu, where heights are negative, to 1.0 Å beyond the interface. The guest wasn't tried on the sites of the C or inside that, where it may lie lower. An optimiser of ours then relaxed on r²SCAN+rVV10's forces the forms that might be lowest, and the forms and saddles of the lowest routes, aiming at 0.03 eV/Å, on 6 k-points and with a Gaussian smearing of 0.25 eV. Those runs had no spin. Hops in which atoms pass from site to site in a ring round the cell were left out. Each relaxed hop was traced from end to end, in steps that move no atom by more than about 1 Å, so a short one may have no points but its ends and its top. No frequencies were calculated. Each energy is a single point on 36 k-points, with a search for lower electronic states, extrapolated from a smearing of 0.15 eV. There the program solves a few k-points and interpolates to the rest, and the search's trials take a coarser mesh. The other methods are such single points on r²SCAN+rVV10's deciding structures, on 36 k-points, scaled to their own volume of Cu: rev-vdW-DF2 (390 eV, lengths × 1.0138) and RPBE+D4 (390 eV, lengths × 0.998). Lengths, charges and moments are r²SCAN+rVV10's. A route is a chain of hops that carries C on without end, at least partly along the named direction, and its migration barrier is its highest point over that defect's lowest form. Each activation energy counts from the lowest state in its own cell, so where the interface binds the mover it can have a higher one than the crystal and still carry more. An activation energy adds the cost of forming that defect from the lowest state of C in the same cell, with the host's atoms taken from or given to the perfect crystal. C was made to travel only as an interstitial.", "known_errors": "In random cases without a gap, a second search, twice as hard and on another potential, changed the easiest direction's value by 0.03 eV on average (2% of the mean value), and by over 0.1 eV in 4 of 32, and the other direction's by 0.02 eV on average (1% of the mean value), and by over 0.1 eV in 3 of 32. In tests, mostly of metals' grain boundaries, a new search in a cell of about twice the area changed the easiest direction's value by 0.15 eV on average (8% of the mean value), and by over 0.1 eV in 7 of 12, and the other direction's by 0.13 eV on average (6% of the mean value), and by over 0.1 eV in 3 of 11. One ordered boundary or interface at 0 K isn't a real one, which is more disordered and has many routes.", "lab_check": "This sort missed its lab check, of activation energies along wires' interfaces. Differences between liners or caps were off by 0.39 eV, or 128% of their measured size. Real liners and caps are often amorphous, and ours are crystals.", "clean_interface": {"method": "r²SCAN+rVV10", "surface_cells_of_wire_and_partner": [12, 13], "angle_between_their_shortest_lattice_vectors_deg": 16.1, "wire_strain_percent": 0, "partner_principal_strains_percent": [-1.5, -1.5], "wire_thickness_A": 15.5, "partner_thickness_A": 6.6, "wire_atoms_in_a_full_layer": 12, "wire_atoms_added_at_the_interface": 0, "wires_outer_layers": [{"atoms": 12, "spacing_from_the_partners_first_layer_A": 3.26}], "pairs_across_the_interface": {"Cu-C": {"shortest_A": 3.28}}, "work_of_separation_J_m2": 0.49, "work_of_parting_one_layer_within_the_wire_J_m2": 3.25, "found_by": "learned potentials' searches over translations and the number of the wire's atoms, with the lowest forms relaxed in r²SCAN+rVV10. The orientation and termination were chosen, and the interface was kept sharp."}, "doubts": ["Some of these results are doubtful; see the notes after them."], "in_the_perfect_crystal": [{"defect": "C on a site", "searched": {"PET-MAD": {"starts": 5, "forms": 1}, "r²SCAN+rVV10": {"forms": 1}}, "forms": [{"form": "A", "C": {"neighbours_A": {"Cu": [1.89, 1.89, 1.89, 1.89, 2.08]}, "next_atom_beyond_those_A": 2.9, "Voronoi_volume_A3": 9.7, "from_the_nearest_Cu_site_A": 1.48, "Bader_charge_e": -0.88}, "over_the_lowest_form_eV": {"r²SCAN+rVV10": 0.0}}], "lowest_form_over_the_lowest_state_of_C_here_eV": {"r²SCAN+rVV10": 1.06, "rev-vdW-DF2": 1.0, "RPBE+D4": 1.38}}, {"defect": "C as an interstitial", "searched": {"PET-MAD": {"starts": 19, "forms": 1, "paths": 3}, "r²SCAN+rVV10": {"forms": 1, "paths": 1}}, "forms": [{"form": "A", "C": {"neighbours_A": {"Cu": [1.9, 1.9, 1.9, 1.9, 1.9, 1.9]}, "next_atom_beyond_those_A": 3.12, "Voronoi_volume_A3": 6.9, "Bader_charge_e": -1.0}, "over_the_lowest_form_eV": {"r²SCAN+rVV10": 0.0}}], "lowest_form_over_the_lowest_state_of_C_here_eV": {"r²SCAN+rVV10": 0.0, "rev-vdW-DF2": 0.0, "RPBE+D4": 0.0}, "main_hops": [{"hop": 1, "between_forms": ["A", "A"], "atoms_that_move_A": [["C", 2.52]], "C_at_the_top": {"neighbours_A": {"Cu": [1.77, 1.77, 2.07, 2.07, 2.07, 2.08]}, "next_atom_beyond_those_A": 2.86, "Voronoi_volume_A3": 7.6, "Bader_charge_e": -0.94}, "top_over_its_two_ends_eV": {"r²SCAN+rVV10": [1.18, 1.18]}, "top_over_the_lowest_form_eV": {"r²SCAN+rVV10": 1.18}}], "lowest_route_in_any_direction": {"hops_in_a_repeat": 1, "repeat_A": 2.52, "highest_hop": 1, "migration_barrier_eV": {"r²SCAN+rVV10": 1.18, "rev-vdW-DF2": 1.08, "RPBE+D4": 1.23}}}], "at_the_interface": [{"defect": "C on a site", "searched": {"PET-MAD": {"starts": 24, "forms": 12}, "r²SCAN+rVV10": {"forms": 8}}, "forms": [{"form": "A", "C": {"height_A": -2.05, "neighbours_A": {"Cu": [1.92, 2.0, 2.02, 2.09, 2.16]}, "next_atom_beyond_those_A": 2.68, "Voronoi_volume_A3": 11.8, "from_the_nearest_Cu_site_A": 0.89, "Bader_charge_e": -0.9}, "over_the_lowest_form_eV": {"r²SCAN+rVV10": 0.0}}], "lowest_form_over_the_lowest_state_of_C_here_eV": {"r²SCAN+rVV10": 0.65, "rev-vdW-DF2": 0.71, "RPBE+D4": 0.67}}, {"defect": "C as an interstitial", "searched": {"PET-MAD": {"starts": 96, "forms": 37, "paths": 301}, "r²SCAN+rVV10": {"forms": 6, "paths": 4, "further_tops_looked_at": 23}}, "forms": [{"form": "A", "C": {"height_A": -2.35, "neighbours_A": {"Cu": [1.87, 1.87, 1.87, 1.98, 1.98, 1.98]}, "next_atom_beyond_those_A": 3.01, "Voronoi_volume_A3": 7.2, "Bader_charge_e": -1.0}, "over_the_lowest_form_eV": {"r²SCAN+rVV10": 0.0}}, {"form": "B", "C": {"height_A": -2.35, "neighbours_A": {"Cu": [1.86, 1.87, 1.87, 1.98, 1.98, 1.98]}, "next_atom_beyond_those_A": 3.0, "Voronoi_volume_A3": 7.2, "Bader_charge_e": -1.0}, "over_the_lowest_form_eV": {"r²SCAN+rVV10": 0.01}}, {"form": "C", "C": {"height_A": -2.35, "neighbours_A": {"Cu": [1.87, 1.87, 1.87, 1.98, 1.98, 1.99]}, "next_atom_beyond_those_A": 3.01, "Voronoi_volume_A3": 7.2, "Bader_charge_e": -1.0}, "over_the_lowest_form_eV": {"r²SCAN+rVV10": 0.01}}, {"form": "D", "C": {"height_A": -2.36, "neighbours_A": {"Cu": [1.87, 1.87, 1.87, 1.98, 1.98, 1.98]}, "next_atom_beyond_those_A": 3.01, "Voronoi_volume_A3": 7.2, "Bader_charge_e": -1.0}, "over_the_lowest_form_eV": {"r²SCAN+rVV10": 0.01}}, {"form": "E", "C": {"height_A": -2.36, "neighbours_A": {"Cu": [1.87, 1.87, 1.87, 1.98, 1.98, 1.98]}, "next_atom_beyond_those_A": 3.0, "Voronoi_volume_A3": 7.2, "Bader_charge_e": -1.0}, "over_the_lowest_form_eV": {"r²SCAN+rVV10": 0.01}}, {"form": "F", "C": {"height_A": -2.36, "neighbours_A": {"Cu": [1.87, 1.87, 1.87, 1.98, 1.98, 1.98]}, "next_atom_beyond_those_A": 3.01, "Voronoi_volume_A3": 7.2, "Bader_charge_e": -1.0}, "over_the_lowest_form_eV": {"r²SCAN+rVV10": 0.01}}], "lowest_form_over_the_lowest_state_of_C_here_eV": {"r²SCAN+rVV10": 0.0, "rev-vdW-DF2": 0.0, "RPBE+D4": 0.0}, "main_hops": [{"hop": 1, "between_forms": ["E", "B"], "atoms_that_move_A": [["C", 2.5]], "C_at_the_top": {"height_A": -2.15, "neighbours_A": {"Cu": [1.84, 1.92, 2.01, 2.02, 2.25, 2.26]}, "next_atom_beyond_those_A": 2.63, "Voronoi_volume_A3": 8.5, "Bader_charge_e": -0.96}, "top_over_its_two_ends_eV": {"r²SCAN+rVV10": [0.33, 0.33]}, "top_over_the_lowest_form_eV": {"r²SCAN+rVV10": 0.34}}, {"hop": 2, "between_forms": ["B", "D"], "atoms_that_move_A": [["C", 2.51]], "C_at_the_top": {"height_A": -2.15, "neighbours_A": {"Cu": [1.83, 1.92, 2.01, 2.01, 2.25, 2.26]}, "next_atom_beyond_those_A": 2.65, "Voronoi_volume_A3": 8.4, "Bader_charge_e": -0.96}, "top_over_its_two_ends_eV": {"r²SCAN+rVV10": [0.33, 0.33]}, "top_over_the_lowest_form_eV": {"r²SCAN+rVV10": 0.34}}, {"hop": 3, "between_forms": ["C", "E"], "atoms_that_move_A": [["C", 2.53]], "C_at_the_top": {"height_A": -2.15, "neighbours_A": {"Cu": [1.83, 1.92, 2.01, 2.01, 2.24, 2.26]}, "next_atom_beyond_those_A": 2.65, "Voronoi_volume_A3": 8.4, "Bader_charge_e": -0.96}, "top_over_its_two_ends_eV": {"r²SCAN+rVV10": [0.33, 0.33]}, "top_over_the_lowest_form_eV": {"r²SCAN+rVV10": 0.34}}, {"hop": 4, "between_forms": ["F", "C"], "atoms_that_move_A": [["C", 2.52]], "C_at_the_top": {"height_A": -2.15, "neighbours_A": {"Cu": [1.84, 1.93, 2.01, 2.01, 2.24, 2.25]}, "next_atom_beyond_those_A": 2.65, "Voronoi_volume_A3": 8.4, "Bader_charge_e": -0.97}, "top_over_its_two_ends_eV": {"r²SCAN+rVV10": [0.35, 0.35]}, "top_over_the_lowest_form_eV": {"r²SCAN+rVV10": 0.36}}], "lowest_route_along_[-101]": {"hops_in_a_repeat": 8, "repeat_A": {"[-101]": 7.55, "[1-21]": 4.36}, "highest_hop": 4, "migration_barrier_eV": {"r²SCAN+rVV10": 0.36, "rev-vdW-DF2": 0.41, "RPBE+D4": 0.33}}, "lowest_route_along_[1-21]": {"hops_in_a_repeat": 8, "repeat_A": {"[-101]": 7.55, "[1-21]": 4.36}, "highest_hop": 4, "migration_barrier_eV": {"r²SCAN+rVV10": 0.36, "rev-vdW-DF2": 0.41, "RPBE+D4": 0.33}}}], "result": {"in the perfect crystal": {"carried_in_r²SCAN+rVV10_by": "C as an interstitial", "activation_energy_eV": {"r²SCAN+rVV10": 1.18, "rev-vdW-DF2": 1.08, "RPBE+D4": 1.23}}, "along [-101]": {"carried_in_r²SCAN+rVV10_by": "C as an interstitial", "activation_energy_eV": {"r²SCAN+rVV10": 0.36, "rev-vdW-DF2": 0.41, "RPBE+D4": 0.33}}, "along [1-21]": {"carried_in_r²SCAN+rVV10_by": "C as an interstitial", "activation_energy_eV": {"r²SCAN+rVV10": 0.36, "rev-vdW-DF2": 0.41, "RPBE+D4": 0.33}}, "segregation_energy_eV_negative_if_bound": {"r²SCAN+rVV10": -0.25, "rev-vdW-DF2": -0.19, "RPBE+D4": -0.3}, "easiest_top_over_the_lowest_state_in_the_perfect_crystal_eV": {"r²SCAN+rVV10": 0.12, "rev-vdW-DF2": 0.22, "RPBE+D4": 0.02}, "easiest_direction_less_the_perfect_crystal_eV": {"r²SCAN+rVV10": -0.82, "rev-vdW-DF2": -0.67, "RPBE+D4": -0.9}, "agreement": "The methods agree on the sign. In r²SCAN+rVV10, rev-vdW-DF2 and RPBE+D4 the activation energy is lower along the interface. They span 0.23 eV, or 26% of the largest.", "with_the_segregation_energy_counted": {"about": "That difference plus the segregation energy is the change in the activation energy of the flux of C, while it's dilute and in equilibrium with the perfect crystal. A strongly bound one soon fills its sites, and then gains less.", "easiest_direction_less_the_perfect_crystal_eV": {"r²SCAN+rVV10": -1.07, "rev-vdW-DF2": -0.86, "RPBE+D4": -1.21}, "agreement": "The methods agree on the sign. In r²SCAN+rVV10, rev-vdW-DF2 and RPBE+D4 that flux has a lower activation energy along the interface. They span 0.35 eV, or 29% of the largest."}, "log10_rates": {"about": "The common logarithm of (kT/h) exp(−E/kT), per second, with that activation energy as E. The prefactor is assumed, and entropies and correlation are left out, so it may be off by a few powers of ten.", "at_100_C": {"easiest direction": {"r²SCAN+rVV10": 8.0, "rev-vdW-DF2": 7.4, "RPBE+D4": 8.4, "spread": 1.0}, "perfect crystal": {"r²SCAN+rVV10": -3.0, "rev-vdW-DF2": -1.7, "RPBE+D4": -3.7, "spread": 2.0}}, "at_400_C": {"easiest direction": {"r²SCAN+rVV10": 10.5, "rev-vdW-DF2": 10.1, "RPBE+D4": 10.7, "spread": 0.6}, "perfect crystal": {"r²SCAN+rVV10": 4.3, "rev-vdW-DF2": 5.1, "RPBE+D4": 3.9, "spread": 1.2}}}}, "structures": {"of": "C as an interstitial, at the interface, relaxed in r²SCAN+rVV10", "cell_A": [[7.5521, 4.3602, 0.0], [-7.5521, 4.3602, 0.0], [0.0, 0.0, 22.0995]], "interface_at_z_A": 11.05, "symbols": "Cu Cu Cu Cu Cu Cu Cu Cu Cu Cu Cu Cu C C C C C C C C C C C C C C C C C C C C C C C C C C Cu Cu Cu Cu Cu Cu Cu Cu Cu Cu Cu Cu Cu Cu Cu Cu Cu Cu Cu Cu Cu Cu Cu Cu Cu Cu Cu Cu Cu Cu Cu Cu Cu Cu Cu Cu Cu Cu Cu Cu Cu Cu Cu Cu Cu Cu Cu Cu Cu Cu Cu Cu Cu Cu Cu Cu Cu Cu Cu Cu Cu Cu Cu Cu Cu Cu Cu Cu Cu Cu Cu Cu C C C C C C C C C C C C C C C C C C C C C C C C C C C", "lowest_form_A": [[3.96, 5.72, 19.25], [2.7, -0.82, 19.25], [0.18, 7.9, 19.25], [6.48, -3.0, 19.25], [5.22, -0.82, 19.25], [1.45, 1.36, 19.25], [0.19, 3.54, 19.26], [6.48, 1.36, 19.26], [3.96, 1.36, 19.25], [2.7, 3.54, 19.25], [1.44, 5.73, 19.26], [5.22, 3.54, 19.25], [5.22, 5.0, 16.0], [4.83, 3.66, 16.0], [2.9, 5.67, 15.99], [2.51, 4.33, 15.99], [3.48, 3.32, 15.99], [3.09, 1.98, 15.99], [0.57, 6.34, 15.98], [0.19, 5.0, 15.98], [1.15, 3.99, 15.98], [0.77, 2.65, 15.99], [1.73, 1.64, 15.99], [1.35, 0.3, 15.99], [5.8, 2.65, 15.99], [5.41, 1.31, 15.99], [6.38, 0.3, 15.98], [6.0, -1.04, 15.99], [6.96, -2.05, 15.99], [6.58, -3.39, 16.0], [7.54, 4.33, 15.99], [7.16, 2.98, 15.99], [4.06, 0.97, 15.99], [3.67, -0.37, 15.99], [4.64, -1.38, 15.99], [4.25, 6.0, 16.0], [2.32, -0.7, 15.99], [1.93, 6.67, 15.99], [5.22, 5.0, 21.28], [3.96, -1.54, 21.28], [1.44, 7.18, 21.28], [0.18, 0.64, 21.28], [6.48, -1.54, 21.29], [2.7, 0.64, 21.28], [1.44, 2.82, 21.28], [0.18, 5.0, 21.28], [5.22, 0.64, 21.28], [3.96, 2.82, 21.28], [2.7, 5.0, 21.29], [6.48, 2.82, 21.29], [6.48, 4.27, 1.23], [5.22, -2.27, 1.23], [2.7, 6.45, 1.23], [1.44, -0.09, 1.23], [0.18, 2.09, 1.23], [3.96, -0.09, 1.23], [2.7, 2.09, 1.23], [1.44, 4.27, 1.23], [6.48, -0.09, 1.23], [5.22, 2.09, 1.23], [3.96, 4.27, 1.23], [0.19, 6.45, 1.23], [0.19, 7.9, 3.28], [6.48, -2.99, 3.28], [3.96, 5.72, 3.28], [2.7, -0.82, 3.27], [1.44, 1.37, 3.27], [5.22, -0.82, 3.28], [3.97, 1.37, 3.27], [2.7, 3.54, 3.28], [0.18, 3.55, 3.28], [6.48, 1.37, 3.28], [5.23, 3.55, 3.28], [1.45, 5.72, 3.28], [1.44, 7.18, 5.33], [0.18, 0.64, 5.33], [5.22, 5.0, 5.33], [3.96, -1.54, 5.33], [2.7, 0.64, 5.3], [6.48, -1.54, 5.34], [5.22, 0.64, 5.33], [3.96, 2.82, 5.33], [1.44, 2.82, 5.33], [0.18, 5.0, 5.33], [6.48, 2.82, 5.34], [2.7, 4.99, 5.34], [2.7, 6.42, 7.39], [1.43, -0.1, 7.37], [6.49, 4.28, 7.38], [5.21, -2.27, 7.38], [3.98, -0.1, 7.37], [0.16, 2.11, 7.39], [6.47, -0.08, 7.38], [5.25, 2.11, 7.39], [2.7, 2.11, 7.37], [1.44, 4.26, 7.38], [0.2, 6.45, 7.38], [3.97, 4.26, 7.38], [3.97, 5.67, 9.43], [2.7, -1.01, 9.57], [0.18, 7.9, 9.44], [6.43, -2.97, 9.43], [5.23, -0.82, 9.44], [1.28, 1.47, 9.58], [0.14, 3.58, 9.43], [6.53, 1.39, 9.43], [4.13, 1.46, 9.58], [2.71, 3.55, 9.44], [1.44, 5.67, 9.43], [5.27, 3.58, 9.43], [5.22, 5.0, 12.73], [3.86, 4.66, 12.72], [2.9, 5.67, 12.72], [1.54, 5.33, 12.71], [3.48, 3.32, 12.72], [2.12, 2.99, 12.71], [0.57, 6.34, 12.71], [6.77, 1.64, 12.71], [1.15, 3.99, 12.71], [7.35, -0.7, 12.71], [1.74, 1.64, 12.71], [0.38, 1.31, 12.72], [5.8, 2.65, 12.72], [4.44, 2.32, 12.72], [6.38, 0.3, 12.71], [5.03, -0.03, 12.71], [6.96, -2.05, 12.72], [5.61, -2.38, 12.72], [7.54, 4.33, 12.72], [6.19, 3.99, 12.72], [4.06, 0.97, 12.71], [2.7, 0.64, 12.71], [4.64, -1.38, 12.72], [3.28, -1.71, 12.72], [2.32, -0.7, 12.71], [0.96, 7.68, 12.71], [2.71, 0.64, 8.7]], "top_of_the_easiest_route_A": [[3.96, 5.72, 19.25], [2.7, -0.82, 19.25], [0.18, 7.9, 19.25], [6.48, -3.0, 19.25], [5.22, -0.82, 19.25], [1.45, 1.36, 19.25], [0.19, 3.54, 19.26], [6.48, 1.36, 19.26], [3.96, 1.36, 19.25], [2.7, 3.54, 19.25], [1.44, 5.73, 19.26], [5.22, 3.54, 19.25], [5.22, 5.0, 16.0], [4.83, 3.66, 16.0], [2.9, 5.67, 15.99], [2.51, 4.33, 15.99], [3.48, 3.32, 15.99], [3.09, 1.98, 15.99], [0.57, 6.34, 15.98], [0.19, 5.0, 15.98], [1.15, 3.99, 15.98], [0.77, 2.65, 15.99], [1.73, 1.64, 15.99], [1.35, 0.3, 15.99], [5.8, 2.65, 15.99], [5.41, 1.31, 15.99], [6.38, 0.3, 15.98], [6.0, -1.04, 15.99], [6.96, -2.05, 15.99], [6.58, -3.39, 16.0], [7.54, 4.33, 15.99], [7.16, 2.98, 15.99], [4.06, 0.97, 15.99], [3.67, -0.37, 15.99], [4.64, -1.38, 15.99], [4.25, 6.0, 16.0], [2.32, -0.7, 15.99], [1.93, 6.67, 15.99], [5.23, 5.0, 21.28], [3.97, -1.55, 21.28], [1.45, 7.18, 21.28], [0.19, 0.64, 21.28], [6.49, -1.54, 21.28], [2.71, 0.63, 21.28], [1.45, 2.82, 21.28], [0.19, 5.0, 21.29], [5.22, 0.63, 21.29], [3.97, 2.81, 21.28], [2.71, 5.0, 21.28], [6.48, 2.82, 21.28], [6.5, 4.27, 1.23], [5.24, -2.27, 1.23], [2.72, 6.45, 1.22], [1.46, -0.09, 1.23], [0.2, 2.09, 1.23], [3.98, -0.1, 1.23], [2.72, 2.08, 1.23], [1.46, 4.27, 1.22], [6.49, -0.09, 1.24], [5.23, 2.08, 1.23], [3.98, 4.27, 1.22], [0.19, 6.45, 1.23], [0.2, 7.9, 3.29], [6.51, -2.99, 3.28], [3.99, 5.73, 3.26], [2.72, -0.82, 3.28], [1.46, 1.36, 3.29], [5.25, -0.82, 3.29], [3.98, 1.35, 3.28], [2.72, 3.54, 3.26], [0.21, 3.54, 3.28], [6.5, 1.36, 3.3], [5.24, 3.54, 3.27], [1.46, 5.72, 3.26], [1.47, 7.17, 5.33], [0.2, 0.62, 5.37], [5.26, 5.0, 5.29], [4.0, -1.55, 5.33], [2.73, 0.61, 5.33], [6.52, -1.54, 5.33], [5.25, 0.65, 5.37], [3.99, 2.79, 5.29], [1.47, 2.8, 5.33], [0.21, 5.0, 5.33], [6.49, 2.82, 5.36], [2.72, 5.0, 5.28], [2.76, 6.44, 7.36], [1.48, -0.12, 7.39], [6.47, 4.24, 7.48], [5.29, -2.26, 7.35], [4.02, -0.09, 7.4], [0.23, 2.06, 7.4], [6.53, -0.09, 7.39], [5.26, 2.13, 7.49], [2.74, 2.04, 7.35], [1.49, 4.24, 7.36], [0.24, 6.43, 7.38], [3.96, 4.28, 7.23], [4.12, 5.64, 9.37], [2.85, -0.88, 9.42], [0.38, 7.82, 9.44], [6.62, -3.07, 9.47], [5.34, -0.88, 9.42], [1.58, 1.31, 9.41], [0.33, 3.46, 9.42], [6.66, 1.26, 9.44], [4.11, 1.3, 9.48], [2.86, 3.47, 9.38], [1.59, 5.65, 9.41], [5.67, 3.3, 10.44], [5.22, 5.0, 12.72], [3.86, 4.66, 12.74], [2.9, 5.67, 12.74], [1.54, 5.33, 12.73], [3.47, 3.32, 12.74], [2.12, 2.98, 12.74], [0.57, 6.34, 12.71], [6.77, 1.64, 12.69], [1.15, 3.99, 12.73], [7.35, -0.71, 12.72], [1.74, 1.64, 12.72], [0.38, 1.31, 12.72], [5.8, 2.64, 12.64], [4.44, 2.31, 12.7], [6.38, 0.3, 12.71], [5.03, -0.03, 12.71], [6.96, -2.05, 12.72], [5.61, -2.38, 12.73], [7.55, 4.33, 12.7], [6.19, 4.0, 12.66], [4.06, 0.97, 12.71], [2.7, 0.64, 12.72], [4.64, -1.37, 12.73], [3.28, -1.71, 12.74], [2.32, -0.71, 12.72], [0.96, 7.68, 12.71], [4.79, 3.8, 8.9]]}, "notes_on_the_results": {"doubts": ["For C as an interstitial, at the interface: in RPBE+D4, the program warns that its dispersion energy at its highest point along [-101] may not compare with other structures'.", "For C as an interstitial, at the interface: in RPBE+D4, the program warns that its dispersion energy at its highest point along [1-21] may not compare with other structures'."]}, "run_times": ["r²SCAN+rVV10 stresses of the perfect crystal, for its lattice, in the DFT code (1 atoms): 5 s on 16 vCPUs (AMD EPYC).", "search for forms and paths on the learned potential PET-MAD, 13 runs (108 to 137 atoms): 2 to 1,079 s each on 8 vCPUs (AMD EPYC, Intel Xeon).", "search for forms and paths on the learned potential PET-MAD (137 atoms): 1,870 s on 16 vCPUs (AMD EPYC).", "force constants on the learned potential PET-MAD, from which DFT's optimiser starts, 20 runs (136 to 137 atoms): 38 to 158 s each on 8 vCPUs (AMD EPYC, Intel Xeon).", "r²SCAN+rVV10 relaxations of forms, paths and saddles in the DFT code, 19 runs (108 to 137 atoms): 223 to 2,905 s each on 8 vCPUs (AMD EPYC, AMD EPYC 9755, Intel Xeon).", "r²SCAN+rVV10 single point, with a search for lower electronic states, in the DFT code, 14 runs (108 to 137 atoms): 33 to 55 s each on one H100.", "rev-vdW-DF2 stresses of the perfect crystal, for its lattice, in the DFT code (1 atoms): 6 s on 16 vCPUs (AMD EPYC).", "rev-vdW-DF2 single point, with a search for lower electronic states, in the DFT code, 5 runs (136 to 137 atoms): 22 to 31 s each on one H100.", "RPBE+D4 stresses of the perfect crystal, for its lattice, in the DFT code (1 atoms): 6 s on 16 vCPUs (AMD EPYC).", "RPBE+D4 single point, with a search for lower electronic states, in the DFT code, 5 runs (136 to 137 atoms): 20 to 22 s each on one H100.", "r²SCAN+rVV10 relaxations of forms, paths and saddles in the DFT code, 10 runs (137 atoms): 9 to 58 s each on one H100.", "r²SCAN+rVV10 single point, with a search for lower electronic states, in the DFT code, 2 runs (108 to 136 atoms): 32 to 34 s each on one H200.", "rev-vdW-DF2 single point, with a search for lower electronic states, in the DFT code (136 atoms): 27 s on one H200.", "RPBE+D4 single point, with a search for lower electronic states, in the DFT code (136 atoms): 23 s on one H200.", "rev-vdW-DF2 single point, with a search for lower electronic states, in the DFT code, 4 runs (108 to 109 atoms): 473 to 806 s each on 8 vCPUs (AMD EPYC, AMD EPYC 9755).", "RPBE+D4 single point, with a search for lower electronic states, in the DFT code, 4 runs (108 to 109 atoms): 356 to 728 s each on 8 vCPUs (AMD EPYC, AMD EPYC 9755)."]}